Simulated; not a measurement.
{"formula": "BaNi5Si3", "space_group": "Cmcm", "property": "Bader charges", "method": {"name": "r²SCAN, with Bader's analysis of the density", "program": "our DFT code", "known_error": "In our tests on over 100 crystals, our DFT code's and VASP's mean charges of an element differed by 0.01 e in the median, and by about 0.3 e at most, in perchlorates, where our DFT code's match a calculation with all the electrons."}, "notes": ["Sites are numbered by element in the order of the structure's list, and are given only where an element's atoms differ by 0.05 e or more.", "A Bader charge is not an oxidation state: in a salt it's usually smaller, and in an alloy it also counts how the atoms share the space.", "Our own script averages the atoms' charges, and gives any maximum of the density on a bond between two like atoms of a non-metal or metalloid to those atoms.", "Electrons between the atoms, as in an electride, count as an atom's unless the density has a maximum there."], "structure": {"cell": {"a": 3.691, "b": 11.953, "c": 11.902}, "sites": [["Ba", "4c", 0, 0.168, 0.25], ["Ni", "4a", 0, 0, 0], ["Ni", "8f", 0, 0.1944, 0.5613], ["Ni", "8f", 0, 0.4491, 0.1446], ["Si", "4c", 0, 0.8972, 0.25], ["Si", "8f", 0, 0.3828, 0.5311]], "relaxed_in": "r²SCAN", "starting_structure": "a guess, made by putting other elements into a known structure and scaling its cell"}, "values": {"mean_charges_e": {"Ba": 1.21, "Ni": -0.35, "Si": 0.18}, "charges_of_unlike_sites_e": {"Ni1": -0.26, "Ni2": -0.31, "Ni3": -0.43, "Si1": 0.05, "Si2": 0.24}, "mean_basin_volumes_Å3": {"Ba": 22.8, "Ni": 13.2, "Si": 14.1}}, "ground_state": {"method": "r²SCAN", "program": "our DFT code", "energy_above_hull_meV_per_atom": 2, "magnetic_order": "none"}, "run_times": {"this_property": ["Our DFT code, r²SCAN single point with Bader charges (18 atoms, 324 k-points): 32 s on 16 vCPUs (AMD EPYC)."]}}